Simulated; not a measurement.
{"subject": "Diffusion of H along the coincidence interface of Ru(0001) with N-terminated WC-type TaN(0001)", "series": ["Solutes and the host's own atoms diffusing along the coincidence interface of Ru(0001) with N-terminated WC-type TaN(0001), in which the moving element changes", "Diffusion of H along interfaces of Ru (hcp), in which the liner or cap changes"], "method": "Plane-wave PAW r²SCAN, at a cutoff of 510 eV, with no spin–orbit coupling, zero-point energy, tunnelling or entropy. The periodic cell has 187 sites and one defect, 10.8 Å from its images. Its size is fixed, as are the atoms at its second interface, 12.3 Å away through the Ru and 10.0 Å on the other side. The perfect crystal's cell has 96 sites, and meshes that are about as dense. A learned potential proposed the defect's forms and the hops between them, some of several atoms at once, from 4.5 Å into the Ru, where heights are negative, to 1.0 Å beyond the interface. The guest wasn't tried on the sites of the TaN or inside that, where it may lie lower. An optimiser of ours then relaxed on r²SCAN's forces the forms that might be lowest, and the forms and saddles of the lowest routes, aiming at 0.03 eV/Å, on 4 k-points and with a Gaussian smearing of 0.25 eV. Those runs had no spin. Hops in which atoms pass from site to site in a ring round the cell were left out. Each relaxed hop was traced from end to end, in steps that move no atom by more than about 0.7 Å, so a short one may have no points but its ends and its top. No frequencies were calculated. Each energy is a single point on 25 k-points, with a search for lower electronic states, extrapolated from a smearing of 0.15 eV. There the program solves a few k-points and interpolates to the rest, and the search's trials take a coarser mesh. The other methods are such single points on r²SCAN's deciding structures, on 25 k-points, scaled to their own volume of Ru: PBEsol (480 eV, lengths × 0.9954) and RPBE (480 eV, lengths × 1.0116). Lengths, charges and moments are r²SCAN's. A route is a chain of hops that carries H on without end, at least partly along the named direction, and its migration barrier is its highest point over that defect's lowest form. Each activation energy counts from the lowest state in its own cell, so where the interface binds the mover it can have a higher one than the crystal and still carry more. An activation energy adds the cost of forming that defect from the lowest state of H in the same cell, with the host's atoms taken from or given to the perfect crystal. H was made to travel only as an interstitial.", "known_errors": "In random cases without a gap, a second search, twice as hard and on another potential, changed the easiest direction's value by 0.03 eV on average (2% of the mean value), and by over 0.1 eV in 4 of 32, and the other direction's by 0.02 eV on average (1% of the mean value), and by over 0.1 eV in 3 of 32. In tests, mostly of metals' grain boundaries, a new search in a cell of about twice the area changed the easiest direction's value by 0.15 eV on average (8% of the mean value), and by over 0.1 eV in 7 of 12, and the other direction's by 0.13 eV on average (6% of the mean value), and by over 0.1 eV in 3 of 11. One ordered boundary or interface at 0 K isn't a real one, which is more disordered and has many routes.", "lab_check": "This sort missed its lab check, of activation energies along wires' interfaces. Differences between liners or caps were off by 0.39 eV, or 128% of their measured size. Real liners and caps are often amorphous, and ours are crystals.", "clean_interface": {"method": "r²SCAN", "surface_cells_of_wire_and_partner": [16, 13], "angle_between_their_shortest_lattice_vectors_deg": 13.9, "wire_strain_percent": 0, "partner_principal_strains_percent": [2.2, 2.2], "wire_thickness_A": 12.3, "partner_thickness_A": 10.0, "wire_atoms_in_a_full_layer": 16, "wire_atoms_added_at_the_interface": 0, "wires_outer_layers": [{"atoms": 16, "spacing_from_the_partners_first_layer_A": 1.81}], "pairs_across_the_interface": {"Ru-N": {"shortest_A": 1.97, "within_2.6_A": {"pairs_per_nm2": 18.7, "mean_A": 2.11}}, "Ru-Ta": {"shortest_A": 2.98, "within_3.79_A": {"pairs_per_nm2": 35.5, "mean_A": 3.43}}}, "work_of_separation_J_m2": 3.05, "work_of_parting_one_layer_within_the_wire_J_m2": 5.81, "found_by": "learned potentials' searches over translations and the number of the wire's atoms, with the lowest forms relaxed in r²SCAN. The orientation and termination were chosen, and the interface was kept sharp."}, "in_the_perfect_crystal": [{"defect": "H on a site", "searched": {"PET-MAD": {"starts": 5, "forms": 1}, "r²SCAN": {"forms": 1}}, "forms": [{"form": "A", "H": {"neighbours_A": {"Ru": [1.92, 1.93, 1.98, 1.98, 2.4]}, "next_atom_beyond_those_A": 3.05, "Voronoi_volume_A3": 11.5, "from_the_nearest_Ru_site_A": 1.4, "Bader_charge_e": -0.18}, "over_the_lowest_form_eV": {"r²SCAN": 0.0}}], "lowest_form_over_the_lowest_state_of_H_here_eV": {"r²SCAN": 2.39, "PBEsol": 2.6, "RPBE": 2.27}}, {"defect": "H as an interstitial", "searched": {"PET-MAD": {"starts": 23, "forms": 2, "paths": 16}, "r²SCAN": {"forms": 1, "paths": 1}}, "forms": [{"form": "A", "H": {"neighbours_A": {"Ru": [1.93, 1.93, 1.93, 1.93, 1.93, 1.93]}, "next_atom_beyond_those_A": 3.31, "Voronoi_volume_A3": 7.2, "Bader_charge_e": -0.23}, "over_the_lowest_form_eV": {"r²SCAN": 0.0}}], "lowest_form_over_the_lowest_state_of_H_here_eV": {"r²SCAN": 0.0, "PBEsol": 0.0, "RPBE": 0.0}, "main_hops": [{"hop": 1, "between_forms": ["A", "A"], "atoms_that_move_A": [["H", 2.13]], "H_at_the_top": {"neighbours_A": {"Ru": [1.67, 1.67, 1.67]}, "next_atom_beyond_those_A": 2.65, "Voronoi_volume_A3": 8.2, "Bader_charge_e": -0.23}, "top_over_its_two_ends_eV": {"r²SCAN": [0.52, 0.52]}, "top_over_the_lowest_form_eV": {"r²SCAN": 0.52}}], "lowest_route_in_any_direction": {"hops_in_a_repeat": 2, "repeat_A": 4.26, "highest_hop": 1, "migration_barrier_eV": {"r²SCAN": 0.52, "PBEsol": 0.58, "RPBE": 0.49}}}], "at_the_interface": [{"defect": "H on a site", "searched": {"PET-MAD": {"starts": 28, "forms": 15}, "r²SCAN": {"forms": 3}}, "forms": [{"form": "A", "H": {"height_A": -1.97, "neighbours_A": {"Ru": [1.82, 1.84, 1.86]}, "next_atom_beyond_those_A": 2.87, "Voronoi_volume_A3": 11.8, "from_the_nearest_Ru_site_A": 1.05, "Bader_charge_e": -0.19}, "over_the_lowest_form_eV": {"r²SCAN": 0.0}}], "lowest_form_over_the_lowest_state_of_H_here_eV": {"r²SCAN": 0.04, "PBEsol": 0.27, "RPBE": 0.0}}, {"defect": "H as an interstitial", "searched": {"PET-MAD": {"starts": 167, "forms": 49, "paths": 640}, "r²SCAN": {"forms": 14, "paths": 7, "further_tops_looked_at": 29}}, "forms": [{"form": "A", "H": {"height_A": -1.68, "neighbours_A": {"Ru": [1.86, 1.86, 1.86, 2.04, 2.04, 2.04]}, "next_atom_beyond_those_A": 3.06, "Voronoi_volume_A3": 7.4, "Bader_charge_e": -0.19}, "over_the_lowest_form_eV": {"r²SCAN": 0.0}}, {"form": "B", "H": {"height_A": -4.1, "neighbours_A": {"Ru": [1.88, 1.92, 1.92, 1.95, 1.96, 1.96]}, "next_atom_beyond_those_A": 3.28, "Voronoi_volume_A3": 7.2, "Bader_charge_e": -0.24}, "over_the_lowest_form_eV": {"r²SCAN": 0.02}}, {"form": "C", "H": {"height_A": -4.1, "neighbours_A": {"Ru": [1.89, 1.91, 1.92, 1.95, 1.95, 1.96]}, "next_atom_beyond_those_A": 3.27, "Voronoi_volume_A3": 7.2, "Bader_charge_e": -0.24}, "over_the_lowest_form_eV": {"r²SCAN": 0.02}}, {"form": "D", "H": {"height_A": -4.1, "neighbours_A": {"Ru": [1.9, 1.9, 1.91, 1.96, 1.96, 1.97]}, "next_atom_beyond_those_A": 3.29, "Voronoi_volume_A3": 7.2, "Bader_charge_e": -0.24}, "over_the_lowest_form_eV": {"r²SCAN": 0.03}}, {"form": "E", "H": {"height_A": -1.79, "neighbours_A": {"Ru": [1.85, 1.9, 1.9, 1.91, 2.03, 2.04]}, "next_atom_beyond_those_A": 3.04, "Voronoi_volume_A3": 7.3, "Bader_charge_e": -0.21}, "over_the_lowest_form_eV": {"r²SCAN": 0.07}}, {"form": "F", "H": {"height_A": -1.8, "neighbours_A": {"Ru": [1.83, 1.87, 1.93, 1.94, 2.0, 2.01]}, "next_atom_beyond_those_A": 2.85, "Voronoi_volume_A3": 7.2, "Bader_charge_e": -0.2}, "over_the_lowest_form_eV": {"r²SCAN": 0.08}}, {"form": "G", "H": {"height_A": -4.62, "neighbours_A": {"Ru": [1.73, 1.74, 1.74, 1.75]}, "next_atom_beyond_those_A": 2.63, "Voronoi_volume_A3": 8.0, "Bader_charge_e": -0.28}, "over_the_lowest_form_eV": {"r²SCAN": 0.44}}, {"form": "H", "H": {"height_A": -4.63, "neighbours_A": {"Ru": [1.74, 1.74, 1.74, 1.75]}, "next_atom_beyond_those_A": 2.6, "Voronoi_volume_A3": 8.0, "Bader_charge_e": -0.28}, "over_the_lowest_form_eV": {"r²SCAN": 0.44}}, {"form": "I", "H": {"height_A": -4.64, "neighbours_A": {"Ru": [1.73, 1.73, 1.74, 1.75]}, "next_atom_beyond_those_A": 2.62, "Voronoi_volume_A3": 8.0, "Bader_charge_e": -0.28}, "over_the_lowest_form_eV": {"r²SCAN": 0.44}}], "lowest_form_over_the_lowest_state_of_H_here_eV": {"r²SCAN": 0.0, "PBEsol": 0.0, "RPBE": 0.03}, "main_hops": [{"hop": 1, "between_forms": ["C", "G"], "atoms_that_move_A": [["H", 1.64]], "H_at_the_top": {"height_A": -4.42, "neighbours_A": {"Ru": [1.66, 1.66, 1.69]}, "next_atom_beyond_those_A": 2.26, "Voronoi_volume_A3": 8.0, "Bader_charge_e": -0.25}, "top_over_its_two_ends_eV": {"r²SCAN": [0.63, 0.21]}, "top_over_the_lowest_form_eV": {"r²SCAN": 0.65}}, {"hop": 2, "between_forms": ["B", "I"], "atoms_that_move_A": [["H", 1.65]], "H_at_the_top": {"height_A": -4.42, "neighbours_A": {"Ru": [1.66, 1.66, 1.68]}, "next_atom_beyond_those_A": 2.26, "Voronoi_volume_A3": 8.0, "Bader_charge_e": -0.25}, "top_over_its_two_ends_eV": {"r²SCAN": [0.64, 0.22]}, "top_over_the_lowest_form_eV": {"r²SCAN": 0.66}}, {"hop": 3, "between_forms": ["H", "D"], "atoms_that_move_A": [["H", 1.64]], "H_at_the_top": {"height_A": -4.42, "neighbours_A": {"Ru": [1.66, 1.66, 1.69]}, "next_atom_beyond_those_A": 2.27, "Voronoi_volume_A3": 8.0, "Bader_charge_e": -0.25}, "top_over_its_two_ends_eV": {"r²SCAN": [0.23, 0.63]}, "top_over_the_lowest_form_eV": {"r²SCAN": 0.67}}, {"hop": 4, "between_forms": ["I", "D"], "atoms_that_move_A": [["H", 1.65]], "H_at_the_top": {"height_A": -4.44, "neighbours_A": {"Ru": [1.65, 1.66, 1.69]}, "next_atom_beyond_those_A": 2.27, "Voronoi_volume_A3": 8.0, "Bader_charge_e": -0.25}, "top_over_its_two_ends_eV": {"r²SCAN": [0.23, 0.64]}, "top_over_the_lowest_form_eV": {"r²SCAN": 0.67}}], "lowest_route_along_[2-1-10]": {"hops_in_a_repeat": 14, "repeat_A": {"[2-1-10]": 10.82, "[01-10]": 0.0}, "highest_hop": 4, "migration_barrier_eV": {"r²SCAN": 0.67, "PBEsol": 0.74, "RPBE": 0.62}}, "lowest_route_along_[01-10]": {"hops_in_a_repeat": 14, "repeat_A": {"[2-1-10]": 5.41, "[01-10]": 9.37}, "highest_hop": 4, "migration_barrier_eV": {"r²SCAN": 0.67, "PBEsol": 0.74, "RPBE": 0.62}}}], "result": {"in the perfect crystal": {"carried_in_r²SCAN_by": "H as an interstitial", "activation_energy_eV": {"r²SCAN": 0.52, "PBEsol": 0.58, "RPBE": 0.49}}, "along [2-1-10]": {"carried_in_r²SCAN_by": "H as an interstitial", "activation_energy_eV": {"r²SCAN": 0.67, "PBEsol": 0.74, "RPBE": 0.65}}, "along [01-10]": {"carried_in_r²SCAN_by": "H as an interstitial", "activation_energy_eV": {"r²SCAN": 0.67, "PBEsol": 0.74, "RPBE": 0.65}}, "segregation_energy_eV_negative_if_bound": {"r²SCAN": 0.03, "PBEsol": 0.01, "RPBE": 0.01}, "easiest_top_over_the_lowest_state_in_the_perfect_crystal_eV": {"r²SCAN": 0.71, "PBEsol": 0.76, "RPBE": 0.65}, "easiest_direction_less_the_perfect_crystal_eV": {"r²SCAN": 0.15, "PBEsol": 0.16, "RPBE": 0.15}, "agreement": "The methods agree on the sign. In r²SCAN, PBEsol and RPBE the activation energy is higher along the interface. They span 0.01 eV, or 6% of the largest.", "with_the_segregation_energy_counted": {"about": "That difference plus the segregation energy is the change in the activation energy of the flux of H, while it's dilute and in equilibrium with the perfect crystal. A strongly bound one soon fills its sites, and then gains less.", "easiest_direction_less_the_perfect_crystal_eV": {"r²SCAN": 0.19, "PBEsol": 0.17, "RPBE": 0.16}, "agreement": "The methods agree on the sign. In r²SCAN, PBEsol and RPBE that flux has a higher activation energy along the interface. They span 0.03 eV, or 16% of the largest."}, "log10_rates": {"about": "The common logarithm of (kT/h) exp(−E/kT), per second, with that activation energy as E. The prefactor is assumed, and entropies and correlation are left out, so it may be off by a few powers of ten.", "at_100_C": {"easiest direction": {"r²SCAN": 3.8, "PBEsol": 2.9, "RPBE": 4.1, "spread": 1.2}, "perfect crystal": {"r²SCAN": 5.9, "PBEsol": 5.1, "RPBE": 6.3, "spread": 1.2}}, "at_400_C": {"easiest direction": {"r²SCAN": 8.1, "PBEsol": 7.6, "RPBE": 8.3, "spread": 0.7}, "perfect crystal": {"r²SCAN": 9.3, "PBEsol": 8.8, "RPBE": 9.5, "spread": 0.7}}}}, "structures": {"of": "H as an interstitial, at the interface, relaxed in r²SCAN", "cell_A": [[10.8172, 0.0, 0.0], [-5.4086, 9.368, 0.0], [-5.4086, 3.1227, 22.3276]], "interface_at_z_A": 11.16, "symbols": "Ru Ru Ru Ru Ru Ru Ru Ru Ru Ru Ru Ru Ru Ru Ru Ru Ta Ta Ta Ta Ta Ta Ta Ta Ta Ta Ta Ta Ta N N N N N N N N N N N N N Ru Ru Ru Ru Ru Ru Ru Ru Ru Ru Ru Ru Ru Ru Ru Ru Ru Ru Ru Ru Ru Ru Ru Ru Ru Ru Ru Ru Ru Ru Ru Ru Ru Ru Ru Ru Ru Ru Ru Ru Ru Ru Ru Ru Ru Ru Ru Ru Ru Ru Ru Ru Ru Ru Ru Ru Ru Ru Ru Ru Ru Ru Ru Ru Ru Ru Ru Ru Ru Ru Ru Ru Ru Ru Ru Ru Ru Ru Ru Ru N N N N N N N N N N N N N Ta Ta Ta Ta Ta Ta Ta Ta Ta Ta Ta Ta Ta N N N N N N N N N N N N N Ta Ta Ta Ta Ta Ta Ta Ta Ta Ta Ta Ta Ta N N N N N N N N N N N N N H", "lowest_form_A": [[3.92, 3.11, 22.01], [2.55, 5.54, 21.94], [1.13, 7.89, 22.0], [-0.23, 10.15, 21.94], [-4.21, 3.13, 22.05], [-5.6, 5.44, 22.06], [-6.99, 7.84, 22.0], [-8.3, 10.2, 22.0], [-1.51, 3.24, 22.06], [-2.92, 5.52, 22.1], [-4.34, 7.84, 22.05], [-5.66, 10.25, 21.94], [1.16, 3.28, 22.01], [-0.2, 5.6, 22.05], [-1.64, 7.88, 22.06], [-3.02, 10.18, 22.01], [-6.67, 8.16, 19.03], [-4.58, 6.02, 19.01], [-3.72, 8.9, 19.03], [-2.51, 3.83, 19.01], [-1.65, 6.72, 19.01], [-0.82, 9.62, 19.02], [-5.82, 11.03, 19.02], [0.41, 4.53, 19.03], [1.24, 7.45, 19.03], [-8.73, 10.32, 19.03], [-2.92, 11.77, 19.06], [3.3, 5.28, 19.02], [5.38, 3.14, 19.03], [-4.97, 7.68, 20.16], [-2.92, 5.52, 20.11], [-2.04, 8.37, 20.16], [-0.89, 3.34, 20.16], [-0.02, 6.23, 20.16], [0.83, 9.14, 20.27], [-4.19, 10.52, 20.27], [2.05, 4.13, 20.27], [2.89, 6.96, 20.27], [-7.06, 9.83, 20.27], [-1.19, 11.28, 20.27], [-5.82, 4.86, 20.16], [-9.16, 12.03, 20.16], [7.92, 0.83, 1.75], [6.57, 3.17, 1.76], [5.2, 5.52, 1.75], [3.83, 7.86, 1.75], [-0.22, 0.83, 1.79], [-1.56, 3.18, 1.75], [-2.92, 5.52, 1.74], [-4.29, 7.85, 1.76], [2.49, 0.84, 1.8], [1.14, 3.19, 1.8], [-0.21, 5.55, 1.76], [-1.57, 7.87, 1.75], [5.21, 0.83, 1.79], [3.85, 3.17, 1.8], [2.49, 5.53, 1.79], [1.14, 7.88, 1.75], [3.85, 9.42, 3.91], [7.91, 2.39, 3.88], [6.55, 4.74, 3.87], [5.19, 7.08, 3.88], [-4.27, 9.42, 3.91], [-0.2, 2.4, 3.9], [-1.56, 4.74, 3.87], [-2.92, 7.08, 3.87], [-1.56, 9.43, 3.9], [2.49, 2.4, 3.93], [1.14, 4.74, 3.91], [-0.21, 7.09, 3.88], [1.15, 9.43, 3.91], [5.2, 2.4, 3.91], [3.84, 4.74, 3.9], [2.48, 7.08, 3.91], [2.5, 10.2, 6.05], [6.56, 3.18, 6.04], [5.2, 5.52, 6.04], [3.84, 7.86, 6.05], [-5.62, 10.2, 6.06], [-1.56, 3.18, 6.04], [-2.92, 5.52, 6.02], [-4.27, 7.86, 6.04], [-2.92, 10.2, 6.07], [1.14, 3.19, 6.07], [-0.22, 5.53, 6.04], [-1.57, 7.86, 6.04], [-0.2, 10.2, 6.06], [3.85, 3.18, 6.07], [2.49, 5.53, 6.06], [1.14, 7.87, 6.05], [3.86, 9.43, 8.19], [7.9, 2.39, 8.16], [6.55, 4.74, 8.14], [5.19, 7.08, 8.16], [-4.28, 9.42, 8.19], [-0.21, 2.39, 8.19], [-1.57, 4.74, 8.14], [-2.92, 7.08, 8.14], [-1.55, 9.43, 8.19], [2.49, 2.4, 8.19], [1.15, 4.75, 8.19], [-0.21, 7.09, 8.16], [1.13, 9.44, 8.19], [5.21, 2.39, 8.19], [3.84, 4.75, 8.19], [2.49, 7.06, 8.19], [2.54, 10.29, 10.34], [6.62, 3.15, 10.22], [5.21, 5.43, 10.22], [3.9, 7.78, 10.34], [-5.58, 10.26, 10.35], [-1.49, 3.24, 10.22], [-2.92, 5.52, 10.19], [-4.33, 7.81, 10.22], [-2.99, 10.21, 10.22], [1.18, 3.24, 10.22], [-0.22, 5.6, 10.22], [-1.65, 7.9, 10.22], [-0.29, 10.21, 10.34], [3.88, 3.11, 10.22], [2.53, 5.45, 10.35], [1.04, 7.86, 10.34], [-4.95, 7.7, 12.11], [-2.92, 5.52, 12.16], [-2.05, 8.36, 12.13], [-0.89, 3.35, 12.13], [-0.01, 6.2, 12.11], [0.81, 9.13, 11.99], [-4.17, 10.53, 12.02], [2.06, 4.11, 12.02], [2.91, 6.95, 12.0], [-7.06, 9.86, 11.99], [4.19, 1.92, 12.02], [5.01, 4.85, 12.13], [7.03, 2.67, 12.11], [-6.67, 8.17, 13.24], [-4.58, 6.02, 13.26], [-3.73, 8.9, 13.26], [-2.51, 3.83, 13.26], [-1.65, 6.72, 13.26], [-0.83, 9.62, 13.26], [-5.82, 11.03, 13.26], [0.42, 4.54, 13.26], [1.25, 7.45, 13.24], [2.08, 10.32, 13.24], [2.49, 2.4, 13.22], [3.31, 5.28, 13.26], [5.38, 3.13, 13.26], [-5.0, 7.69, 14.74], [-2.92, 5.52, 14.76], [-2.07, 8.41, 14.75], [-0.84, 3.34, 14.75], [0.0, 6.24, 14.74], [0.83, 9.13, 14.72], [-4.16, 10.57, 14.73], [2.07, 4.07, 14.73], [2.9, 6.96, 14.72], [-7.08, 9.84, 14.72], [-1.26, 11.3, 14.73], [4.97, 4.81, 14.75], [-3.75, 2.63, 14.74], [-6.66, 8.16, 16.14], [-4.58, 6.01, 16.14], [-3.74, 8.89, 16.14], [-2.5, 3.84, 16.14], [-1.66, 6.72, 16.14], [-0.83, 9.61, 16.14], [-5.82, 11.04, 16.14], [0.41, 4.55, 16.14], [1.25, 7.44, 16.14], [2.08, 10.32, 16.14], [2.49, 2.4, 16.14], [3.32, 5.28, 16.14], [5.4, 3.12, 16.14], [-5.0, 7.69, 17.54], [-2.92, 5.52, 17.52], [-2.07, 8.42, 17.54], [-0.83, 3.34, 17.54], [0.0, 6.24, 17.54], [0.84, 9.13, 17.56], [-4.15, 10.56, 17.56], [2.07, 4.07, 17.56], [2.9, 6.96, 17.56], [-7.07, 9.84, 17.56], [-1.26, 11.3, 17.56], [4.97, 4.81, 17.54], [-3.75, 2.63, 17.54], [2.49, 8.64, 9.48]], "top_of_the_easiest_route_A": [[3.92, 3.11, 22.01], [2.55, 5.54, 21.94], [1.13, 7.89, 22.0], [-0.23, 10.15, 21.94], [-4.21, 3.13, 22.05], [-5.6, 5.44, 22.06], [-6.99, 7.84, 22.0], [-8.3, 10.2, 22.0], [-1.51, 3.24, 22.06], [-2.92, 5.52, 22.1], [-4.34, 7.84, 22.05], [-5.66, 10.25, 21.94], [1.16, 3.28, 22.01], [-0.2, 5.6, 22.05], [-1.64, 7.88, 22.06], [-3.02, 10.18, 22.01], [-6.67, 8.16, 19.03], [-4.58, 6.02, 19.01], [-3.72, 8.9, 19.03], [-2.51, 3.83, 19.01], [-1.65, 6.72, 19.01], [-0.82, 9.62, 19.02], [-5.82, 11.03, 19.02], [0.41, 4.53, 19.03], [1.24, 7.45, 19.03], [-8.73, 10.32, 19.03], [-2.92, 11.77, 19.06], [3.3, 5.28, 19.02], [5.38, 3.14, 19.03], [-4.97, 7.68, 20.16], [-2.92, 5.52, 20.11], [-2.04, 8.37, 20.16], [-0.89, 3.34, 20.16], [-0.02, 6.23, 20.16], [0.83, 9.14, 20.27], [-4.19, 10.52, 20.27], [2.05, 4.13, 20.27], [2.89, 6.96, 20.27], [-7.06, 9.83, 20.27], [-1.19, 11.28, 20.27], [-5.82, 4.86, 20.16], [-9.16, 12.03, 20.16], [7.91, 0.83, 1.75], [6.57, 3.17, 1.76], [5.2, 5.52, 1.75], [3.83, 7.85, 1.75], [-0.22, 0.83, 1.79], [-1.56, 3.18, 1.76], [-2.92, 5.52, 1.74], [-4.29, 7.85, 1.76], [2.49, 0.84, 1.8], [1.14, 3.19, 1.8], [-0.22, 5.55, 1.76], [-1.57, 7.87, 1.75], [5.21, 0.83, 1.79], [3.85, 3.17, 1.8], [2.49, 5.54, 1.79], [1.14, 7.88, 1.75], [3.83, 9.4, 3.89], [7.91, 2.39, 3.88], [6.55, 4.73, 3.87], [5.19, 7.07, 3.88], [-4.26, 9.41, 3.89], [-0.2, 2.4, 3.9], [-1.56, 4.74, 3.87], [-2.92, 7.08, 3.87], [-1.57, 9.43, 3.9], [2.5, 2.4, 3.92], [1.14, 4.75, 3.89], [-0.21, 7.09, 3.89], [1.14, 9.43, 3.91], [5.2, 2.4, 3.91], [3.84, 4.73, 3.9], [2.48, 7.08, 3.9], [2.49, 10.2, 6.04], [6.57, 3.17, 6.05], [5.2, 5.52, 6.04], [3.83, 7.86, 6.05], [-5.67, 10.09, 6.0], [-1.58, 3.19, 6.04], [-2.91, 5.51, 6.03], [-4.27, 7.85, 6.04], [-2.92, 10.2, 6.06], [1.22, 3.28, 6.01], [-0.22, 5.53, 6.04], [-1.57, 7.87, 6.04], [-0.22, 10.2, 6.06], [3.86, 3.18, 6.07], [2.49, 5.54, 6.07], [1.14, 7.87, 6.05], [3.83, 9.42, 8.22], [7.9, 2.39, 8.17], [6.55, 4.74, 8.15], [5.18, 7.09, 8.17], [-4.29, 9.42, 8.2], [-0.24, 2.4, 8.3], [-1.57, 4.74, 8.15], [-2.93, 7.08, 8.14], [-1.57, 9.43, 8.19], [2.49, 2.41, 8.21], [1.14, 4.76, 8.21], [-0.21, 7.09, 8.16], [1.14, 9.43, 8.2], [5.2, 2.39, 8.2], [3.83, 4.74, 8.19], [2.48, 7.09, 8.21], [2.53, 10.24, 10.3], [6.61, 3.14, 10.23], [5.21, 5.43, 10.22], [3.84, 7.8, 10.29], [-5.61, 10.24, 10.37], [-1.53, 3.26, 10.27], [-2.92, 5.53, 10.19], [-4.35, 7.82, 10.23], [-3.0, 10.21, 10.24], [1.18, 3.26, 10.26], [-0.22, 5.62, 10.23], [-1.66, 7.9, 10.23], [-0.27, 10.2, 10.34], [3.87, 3.11, 10.24], [2.52, 5.48, 10.35], [1.07, 7.89, 10.29], [-4.95, 7.7, 12.12], [-2.91, 5.52, 12.17], [-2.05, 8.37, 12.13], [-0.88, 3.36, 12.14], [-0.01, 6.19, 12.12], [0.82, 9.14, 11.98], [-4.17, 10.54, 12.03], [2.06, 4.11, 12.03], [2.91, 6.95, 11.99], [-7.06, 9.86, 11.99], [4.19, 1.93, 12.02], [5.01, 4.85, 12.13], [7.04, 2.67, 12.12], [-6.67, 8.17, 13.24], [-4.58, 6.02, 13.27], [-3.73, 8.9, 13.27], [-2.52, 3.83, 13.28], [-1.65, 6.72, 13.27], [-0.82, 9.62, 13.25], [-5.82, 11.03, 13.26], [0.42, 4.54, 13.28], [1.25, 7.45, 13.24], [2.08, 10.32, 13.24], [2.49, 2.4, 13.23], [3.31, 5.29, 13.26], [5.38, 3.13, 13.27], [-5.0, 7.69, 14.74], [-2.92, 5.52, 14.76], [-2.07, 8.41, 14.75], [-0.83, 3.34, 14.75], [0.01, 6.24, 14.74], [0.83, 9.13, 14.71], [-4.15, 10.57, 14.73], [2.08, 4.07, 14.74], [2.9, 6.97, 14.72], [-7.08, 9.84, 14.72], [-1.26, 11.3, 14.73], [4.97, 4.81, 14.75], [-3.75, 2.64, 14.74], [-6.66, 8.16, 16.14], [-4.58, 6.01, 16.14], [-3.74, 8.89, 16.15], [-2.5, 3.84, 16.14], [-1.66, 6.73, 16.14], [-0.83, 9.61, 16.14], [-5.82, 11.04, 16.14], [0.41, 4.56, 16.15], [1.25, 7.45, 16.14], [2.08, 10.33, 16.14], [2.49, 2.4, 16.15], [3.32, 5.28, 16.14], [5.4, 3.12, 16.14], [-5.0, 7.69, 17.54], [-2.92, 5.52, 17.52], [-2.07, 8.42, 17.54], [-0.83, 3.34, 17.54], [0.0, 6.24, 17.54], [0.84, 9.13, 17.56], [-4.15, 10.57, 17.56], [2.07, 4.07, 17.56], [2.9, 6.96, 17.56], [-7.07, 9.84, 17.56], [-1.26, 11.3, 17.56], [4.97, 4.81, 17.54], [-3.75, 2.63, 17.54], [0.29, 2.1, 6.72]]}, "run_times": ["search for forms and paths on the learned potential PET-MAD, 17 runs (96 to 188 atoms): 2 to 271 s each on 8 vCPUs (AMD EPYC, Intel Xeon).", "search for forms and paths on the learned potential PET-MAD (188 atoms): 8,292 s on 16 vCPUs (Intel Xeon).", "force constants on the learned potential PET-MAD, from which DFT's optimiser starts, 13 runs (187 to 188 atoms): 57 to 179 s each on 8 vCPUs (AMD EPYC, Intel Xeon).", "r²SCAN relaxations of forms, paths and saddles in the DFT code, 18 runs (187 to 188 atoms): 20 to 90 s each on one H100.", "r²SCAN single point, with a search for lower electronic states, in the DFT code, 14 runs (187 to 188 atoms): 79 to 148 s each on one H100.", "PBEsol stresses of the perfect crystal, for its lattice, in the DFT code (2 atoms): 13 s on 16 vCPUs (AMD EPYC).", "PBEsol single point, with a search for lower electronic states, in the DFT code, 5 runs (187 to 188 atoms): 42 to 82 s each on one H100.", "RPBE stresses of the perfect crystal, for its lattice, in the DFT code (2 atoms): 13 s on 16 vCPUs (AMD EPYC).", "RPBE single point, with a search for lower electronic states, in the DFT code, 5 runs (187 to 188 atoms): 45 to 87 s each on one H100.", "r²SCAN single point, with a search for lower electronic states, in the DFT code (187 atoms): 135 s on one H200.", "PBEsol single point, with a search for lower electronic states, in the DFT code (187 atoms): 78 s on one H200.", "RPBE single point, with a search for lower electronic states, in the DFT code (187 atoms): 97 s on one H200.", "r²SCAN relaxations of forms, paths and saddles in the DFT code, 3 runs (96 to 97 atoms): 325 to 997 s each on 8 vCPUs (AMD EPYC, Intel Xeon).", "r²SCAN single point, with a search for lower electronic states, in the DFT code, 4 runs (96 to 97 atoms): 584 to 987 s each on 8 vCPUs (AMD EPYC, Intel Xeon).", "PBEsol single point, with a search for lower electronic states, in the DFT code, 4 runs (96 to 97 atoms): 355 to 1,461 s each on 8 vCPUs (AMD EPYC, Intel Xeon).", "RPBE single point, with a search for lower electronic states, in the DFT code, 4 runs (96 to 97 atoms): 338 to 732 s each on 8 vCPUs (AMD EPYC, Intel Xeon)."]}